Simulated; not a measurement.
{"series": "Pairs of Y on a site of Hf with a defect between the sites in monoclinic HfO2, at the charge -2", "what_changes": "the partner", "about": "These values are gathered from the members' own records, and the series may have further members that aren't given here. A pair of members is compared in the methods that have both. The methods disagree on it if two put it in opposite orders, each by more than any stated margin, and it's otherwise too close to tell if one is within that margin. Signs are counted likewise. A percentage is null where the mean size is within the margin. Agreement between methods doesn't show that they're right.", "quantities": [{"quantity": "the relaxation volume with the Fermi level tied to the valence band's edge, in Å³", "methods_and_checks": ["Plane-wave PAW DFT, from supercells' stresses, with each method on its own lattice. Against measurements, and as a share of their mean size, HSE06 missed the volumes of 12 dopants in Si, Ge, GaAs and diamond by 20% on average, the pressure shifts of 16 levels in Si, Ge, GaAs and InP by 19%, and the traceless dipoles of 6 defects in Si and diamond by 26%, with every clear sign right. Most of those levels' shifts are largely the band's own. No other host was checked, and so no oxide or nitride."], "members": [{"member": "an interstitial F", "HSE06": 9.6, "DD-r²SCAN": 12.0, "r²SCAN": 11.9}, {"member": "an interstitial H", "note": "In the search this pair lay above its separated parts at every Fermi level, so it isn't bound, and would last only while they can't move.", "HSE06": 9.8, "DD-r²SCAN": 11.9, "r²SCAN": 11.7, "HSEsol": 13.2}], "agreement": {"margin": 0.7, "all methods": {"on_each_member's_sign": {"agree": 2, "disagree": 0}, "on_each_pair's_order": {"agree": 0, "disagree": 0, "too_close_to_tell": 1}}, "DD-r²SCAN against HSE06": {"on_each_member's_sign": {"agree": 2, "disagree": 0}, "on_each_pair's_order": {"agree": 0, "disagree": 0, "too_close_to_tell": 1}, "mean_difference": 2.25, "mean_absolute_difference_as_percent_of_the_mean_size": 23.2, "mean_absolute_difference_in_changes_between_members_as_percent_of_their_mean_size": null}, "r²SCAN against HSE06": {"on_each_member's_sign": {"agree": 2, "disagree": 0}, "on_each_pair's_order": {"agree": 0, "disagree": 0, "too_close_to_tell": 1}, "mean_difference": 2.1, "mean_absolute_difference_as_percent_of_the_mean_size": 21.6, "mean_absolute_difference_in_changes_between_members_as_percent_of_their_mean_size": null}}}]}